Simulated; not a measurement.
{"formula": "AuAlCr4S8", "space_group": "F-43m", "property": "orbital make-up of the electronic states", "method": {"name": "r²SCAN, with Löwdin's projections of the states", "program": "our DFT code", "known_error": "In our tests on 61 crystals, our DFT code and VASP agreed within 0.05 eV on a centre and 1 point on a share nine times in ten, but another choice of orbitals often changes a share by 10 to 60% of itself, and typically moves a centre by 0.1 eV, or by 0.3 for an early metal's d and 0.7 for a metal's p."}, "notes": ["Our DFT code projects the states on free atoms' orbitals, made orthogonal by Löwdin's method, and our own script averages over energy, so counts and shares are approximate.", "A shell's centre is the mean energy of the middle 80% of its filled states, over all its element's atoms, and its marks are the means around their 10% and 90% points. Its count includes its share of the bonds, so a formally empty shell has one too.", "Energies are from the valence-band top, and states are counted down to −12 eV, or −17 for Al 3p, Cr 3d and S 3p. A shell may have gaps between its marks, so its centre is a mean and needn't be a level. Weight in a distant band can pull a mark far out, and the centre too.", "The shares of the highest filled and the lowest empty state are means over any states that are degenerate with them. Those within 0.3 eV can differ, since a flatter band nearby can outweigh that state.", "The rest of the states lies in shells that aren't named, such as most elements' outer s, or in no orbital, as between the atoms. Most metals' empty p shells aren't projected on, so their neighbours' counts and shares take in part of that weight.", "These states are calculated without spin–orbit coupling, which would split Au 5d.", "The remaining notes are on the crystal's structure and ground state.", "r²SCAN can choose the wrong magnetic order, or give one to a crystal that really has none."], "caution": "The crystal's structure or ground state is in some doubt; see the notes after the results.", "structure": {"cell": {"a": 10.063}, "sites": [["Au", "4a", 0, 0, 0], ["Al", "4c", 0.25, 0.25, 0.25], ["Cr", "16e", 0.6276, 0.6276, 0.6276], ["S", "16e", 0.3817, 0.3817, 0.3817], ["S", "16e", 0.8614, 0.8614, 0.8614]], "relaxed_in": "r²SCAN", "starting_structure": "a guess, made by putting other elements into another crystal's structure, and relaxing or resizing it with learned potentials"}, "values": {"filled_shells": {"Au 5d": {"electrons_per_atom": 9.5, "centre_eV": -3.3, "lower_mark_eV": -5.2, "upper_mark_eV": -0.8}, "Al 3p": {"electrons_per_atom": 1.6, "centre_eV": null, "lower_mark_eV": null, "upper_mark_eV": -2.3}, "Cr 3d": {"electrons_per_atom": 4.7, "centre_eV": -2.21, "lower_mark_eV": -5.5, "upper_mark_eV": -0.7}, "S 3p": {"electrons_per_atom": 4.7, "centre_eV": -3.36, "lower_mark_eV": -5.6, "upper_mark_eV": -1.0}}, "shares_within_0.3_eV_of_the_valence_band_top_percent": {"S 3p": 53, "Cr 3d": 22, "Au 5d": 18, "the rest": 6}, "shares_within_0.3_eV_of_the_conduction_band_bottom_percent": {"Cr 3d": 61, "S 3p": 17, "Al 3p": 4, "Au 5d": 1, "the rest": 18}, "shares_of_the_highest_filled_state_percent": {"S 3p": 48, "Cr 3d": 30, "Au 5d": 17, "Al 3p": 1, "the rest": 5}, "shares_of_the_lowest_empty_state_percent": {"Cr 3d": 70, "S 3p": 8, "the rest": 21}}, "ground_state": {"method": "r²SCAN", "program": "our DFT code", "energy_above_hull_meV_per_atom": 12, "magnetic_order": "antiferromagnetic"}, "notes_on_the_results": {"notes": ["Part of Al 3p lies far down, among the s bands, which pull its lower mark down to −13.3 eV, and can pull its centre too, which comes out at −7.28 eV, so neither is given as a value.", "The remaining notes are on the crystal's structure and ground state.", "In its magnetic order, a distortion strains the crystal by up to 0.3%, which is averaged out in the structure that is given.", "Without a U, the gap in r²SCAN of a compound with moments on an open d shell can be several times too narrow."]}, "run_times": {"this_property": ["Our DFT code, r²SCAN single point with density of states (28 atoms, 48 k-points, 384-point k-mesh for the density of states, spin-polarised): 2.6 min on 16 vCPUs (AMD EPYC)."]}}